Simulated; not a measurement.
{"formula": "TiNbNi6", "space_group": "P-6m2", "property": "orbital make-up of the electronic states", "method": {"name": "r²SCAN, with Löwdin's projections of the states", "program": "our DFT code", "known_error": "In our tests on 61 crystals, our DFT code and VASP agreed within 0.05 eV on a centre and 1 point on a share nine times in ten, but another choice of orbitals often changes a share by 10 to 60% of itself, and typically moves a centre by 0.1 eV, or by 0.3 for an early metal's d and 0.7 for a metal's p."}, "notes": ["Our DFT code projects the states on free atoms' orbitals, made orthogonal by Löwdin's method, and our own script averages over energy, so counts and shares are approximate.", "A shell's centre is the mean energy of the middle 80% of its filled states, over all its element's atoms, and its marks are the means around their 10% and 90% points. Its count includes its share of the bonds, so a formally empty shell has one too.", "Energies are from the Fermi level, and states are counted down to −12 eV, or −17 for Ti 3d and Nb 4d. A shell may have gaps between its marks, so its centre is a mean and needn't be a level. Weight in a distant band can pull a mark far out, and the centre too.", "Densities of states are of both spins, and are converged to about 5%, except beside narrow peaks and in dips. Those at the Fermi level are averaged over about 0.1 eV, so beside a steep edge they take in its tail.", "The rest of the states lies in shells that aren't named, such as most elements' outer s, or in no orbital, as between the atoms. Most metals' empty p shells aren't projected on, so their neighbours' counts and shares take in part of that weight."], "values": {"filled_shells": {"Ti 3d": {"electrons_per_atom": 2.9, "centre_eV": -2.82, "lower_mark_eV": -4.9, "upper_mark_eV": -1.0}, "Nb 4d": {"electrons_per_atom": 4.4, "centre_eV": -3.58, "lower_mark_eV": -5.3, "upper_mark_eV": -1.3}, "Ni 3d": {"electrons_per_atom": 8.8, "centre_eV": -2.4, "lower_mark_eV": -4.1, "upper_mark_eV": -1.0}}, "states_at_the_fermi_level_per_eV_per_atom": 0.52, "mean_states_per_eV_per_atom_in_ranges_from_the_fermi_level": {"−1.5 to 0 eV": 1.15, "−0.3 to 0 eV": 0.47, "0 to 0.3 eV": 0.56, "0 to 1.5 eV": 0.92}, "shares_at_the_fermi_level_percent": {"Ni 3d": 55, "Nb 4d": 17, "Ti 3d": 13, "the rest": 15}, "states_at_the_fermi_level_per_eV_per_atom_of_its_element": {"Ti 3d": 0.54, "Nb 4d": 0.73, "Ni 3d": 0.39}}, "structure": {"cell": {"a": 5.079, "c": 4.201}, "sites": [["Ti", "1a", 0, 0, 0], ["Nb", "1d", "1/3", "2/3", 0.5], ["Ni", "3j", 0.5055, 0.4945, 0], ["Ni", "3k", 0.8295, 0.1705, 0.5]], "relaxed_in": "r²SCAN", "starting_structure": "a guess, made by putting other elements into a known structure and scaling its cell"}, "ground_state": {"method": "r²SCAN", "program": "our DFT code", "energy_above_hull_meV_per_atom": 16, "magnetic_order": "none"}, "notes_on_the_results": {"notes": ["Within 1.5 eV of the Fermi level the density of states, per eV and atom and averaged over about 0.1 eV, is highest (2.48) at −1.40 eV. Within 1.5 eV of the Fermi level it is lowest (0.086) at −0.35 eV."]}, "run_times": {"this_property": ["Our DFT code, r²SCAN single point with density of states (8 atoms, 576 k-points, 3,600-point k-mesh for the density of states): 76 s on 4 vCPUs (AMD EPYC)."]}}